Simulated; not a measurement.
{"series": "Core-level shifts of the host's atoms around a guest on a site of Ti in rutile TiO₂", "what_changes": "the guest and the charge, and with them at times the shape or the kind of site", "about": "These values are gathered from the members' own records, and the series may have further members that aren't given here. A pair of members is compared in the methods that have both. The methods disagree on it if two put it in opposite orders, each by more than any stated margin, and it's otherwise too close to tell if one is within that margin. Signs are counted likewise. A percentage is null where the mean size is within the margin. Agreement between methods doesn't show that they're right.", "quantities": [{"quantity": "the O 1s shift of any O that is bonded to H, or else of the defect's own O, or else of the one whose bonds it changes most, or if our count of bonds finds none, of the one within 5.5 Å that has the largest initial-state shift, against its own site in the perfect crystal (or, if it's on none, the mean of the sites), in eV", "methods_and_checks": ["Each is a ΔSCF shift in VASP, with a whole core hole, on r²SCAN's structure in a cell of 144 sites, and is positive for a higher binding energy. A small v is a vacancy. This method missed its lab check: r²SCAN's shifts of hosts' atoms were a mean 56% off those measured for the same bonds at surfaces, at interfaces and in films, mostly too large at charged defects and too small at neutral ones, and its shifts of guests were 89% off. That of Si–H in silicon had the wrong sign, and no metal's line was checked."], "members": [{"member": "Ag_Ti(+1)", "note": "The O is on or near a site of its own, 2.0 Å from the nearest part of the defect, and has 2 Ti at 1.95 to 2.01 Å and 1 Ag at 2.00 Å. In the search for starts, the same atoms had a lower state as another defect, so this one is metastable. With the hole the lowest empty level lies only 0.03 eV in r²SCAN above the highest filled one, at this k-point, and the far atoms feel only part of the charge that they do of a hole in the perfect crystal (56% in r²SCAN). So some charge may have fallen towards that hole, or another final state may lie close by, and this shift is less sure.", "r²SCAN": 0.04, "HSE06": 0.14}, {"member": "Ag_Ti(-3)", "note": "The O is on or near a site of its own, 2.3 Å from the nearest part of the defect, and has 2 Ti at 1.82 to 1.85 Å and 1 Ag at 2.27 Å.", "r²SCAN": -0.3, "HSE06": -0.43, "PBEsol": -0.21}, {"member": "Al_Ti(-1)", "note": "The O is on or near a site of its own, 1.9 Å from the nearest part of the defect, and has 1 Al at 1.91 Å and 2 Ti at 1.92 to 1.94 Å.", "r²SCAN": -0.01, "HSE06": -0.05, "PBEsol": 0.0}, {"member": "Au_Ti(+1)", "note": "The O is on or near a site of its own, 2.0 Å from the nearest part of the defect, and has 2 Ti at 1.98 to 2.00 Å and 1 Au at 1.99 Å. With the hole the far atoms feel only part of the charge that they do of a hole in the perfect crystal (73% in PBEsol). So some charge may have fallen towards that hole, or another final state may lie close by, and this shift is less sure.", "r²SCAN": 0.39, "HSE06": 0.41, "PBEsol": 0.4}, {"member": "Au_Ti(-3)", "note": "The O is on or near a site of its own, 2.1 Å from the nearest part of the defect, and has 2 Ti at 1.86 Å and 1 Au at 2.09 Å.", "r²SCAN": 0.31, "HSE06": 0.2, "PBEsol": 0.39}, {"member": "Cr_Ti(+2)", "note": "The O is on or near a site of its own, 1.7 Å from the nearest part of the defect, and has 1 Cr at 1.69 Å and 2 Ti at 2.16 to 2.22 Å. With the hole the lowest empty level lies only 0.08 eV in r²SCAN and 0.08 eV in PBEsol above the highest filled one, at this k-point, and the far atoms feel only part of the charge that they do of a hole in the perfect crystal (64% in r²SCAN and 62% in PBEsol). So some charge may have fallen towards that hole, or another final state may lie close by, and this shift is less sure.", "r²SCAN": 0.73, "HSE06": 0.95, "PBEsol": 0.66}, {"member": "Cu_Ti(-3)", "note": "The O is on or near a site of its own, 2.0 Å from the nearest part of the defect, and has 2 Ti at 1.87 Å and 1 Cu at 2.01 Å.", "r²SCAN": 0.12, "HSE06": 0.0, "PBEsol": 0.19}, {"member": "Ga_Ti(-1)", "note": "The O is on or near a site of its own, 2.0 Å from the nearest part of the defect, and has 2 Ti at 1.90 to 1.94 Å and 1 Ga at 1.97 Å.", "r²SCAN": -0.04, "HSE06": -0.08, "PBEsol": -0.02}, {"member": "Hf_Ti(0)", "note": "The O is on or near a site of its own, 2.1 Å from the nearest part of the defect, and has 2 Ti at 1.94 to 1.95 Å and 1 Hf at 2.05 Å.", "r²SCAN": 0.04, "HSE06": 0.03, "PBEsol": 0.05}, {"member": "Hg_Ti(-2)", "note": "The O is on or near a site of its own, 2.1 Å from the nearest part of the defect, and has 2 Ti at 1.86 to 1.87 Å and 1 Hg at 2.14 Å.", "r²SCAN": 0.1, "HSE06": 0.04, "PBEsol": 0.16}, {"member": "Ir_Ti(-1)", "note": "The O is on or near a site of its own, 2.0 Å from the nearest part of the defect, and has 2 Ti at 1.93 Å and 1 Ir at 2.00 Å.", "r²SCAN": 0.31, "HSE06": 0.21, "PBEsol": 0.42}, {"member": "Mg_Ti(-2)", "note": "The O is on or near a site of its own, 2.0 Å from the nearest part of the defect, and has 2 Ti at 1.87 to 1.88 Å and 1 Mg at 2.04 Å.", "r²SCAN": -0.2, "HSE06": -0.26, "PBEsol": -0.17}, {"member": "Mo_Ti(+2)", "note": "The O is on or near a site of its own, 1.8 Å from the nearest part of the defect, and has 1 Mo at 1.84 Å and 2 Ti at 2.10 to 2.12 Å.", "r²SCAN": 0.58, "HSE06": 0.66, "PBEsol": 0.52}, {"member": "Ni_Ti(0)", "note": "The O is on or near a site of its own, 1.9 Å from the nearest part of the defect, and has 1 Ni at 1.89 Å and 2 Ti at 1.93 to 2.00 Å. In the search for starts, the same atoms had a lower state as another defect, so this one is metastable. In the search for starts, another spin was too close to this closed shell to tell which is lower. With the hole the lowest empty level lies only 0.07 eV in PBEsol above the highest filled one, at this k-point. So some charge may have fallen towards that hole, or another final state may lie close by, and this shift is less sure.", "r²SCAN": 0.04, "HSE06": 0.03, "PBEsol": 0.07}, {"member": "Pd_Ti(0)", "note": "The O is on or near a site of its own, 2.0 Å from the nearest part of the defect, and has 2 Ti at 1.94 to 1.97 Å and 1 Pd at 1.99 Å.", "r²SCAN": 0.16, "HSE06": 0.14, "PBEsol": 0.21}, {"member": "Pt_Ti(-2)", "note": "The O is on or near a site of its own, 2.1 Å from the nearest part of the defect, and has 2 Ti at 1.89 Å and 1 Pt at 2.05 Å. In the search for starts, another spin was too close to this closed shell to tell which is lower. With the hole the far atoms feel only part of the charge that they do of a hole in the perfect crystal (71% in PBEsol). So some charge may have fallen towards that hole, or another final state may lie close by, and this shift is less sure.", "r²SCAN": 0.25, "HSE06": 0.12, "PBEsol": 0.34}, {"member": "Pt_Ti(0)", "note": "The O is on or near a site of its own, 2.0 Å from the nearest part of the defect, and has 2 Ti at 1.95 to 1.96 Å and 1 Pt at 1.98 Å.", "r²SCAN": 0.36, "HSE06": 0.33, "PBEsol": 0.42}, {"member": "Re_Ti(+3)", "note": "The O is on or near a site of its own, 1.9 Å from the nearest part of the defect, and has 1 Re at 1.86 Å and 2 Ti at 2.10 to 2.12 Å.", "r²SCAN": 0.69, "HSE06": 0.79, "PBEsol": 0.61}, {"member": "Rh_Ti(-1)", "note": "The O is on or near a site of its own, 2.0 Å from the nearest part of the defect, and has 2 Ti at 1.92 Å and 1 Rh at 2.00 Å.", "r²SCAN": 0.2, "HSE06": 0.12, "PBEsol": 0.29}, {"member": "Sc_Ti(-1)", "note": "The O is on or near a site of its own, 2.1 Å from the nearest part of the defect, and has 2 Ti at 1.90 to 1.91 Å and 1 Sc at 2.07 Å.", "r²SCAN": -0.13, "HSE06": -0.16, "PBEsol": -0.11}, {"member": "Ta_Ti(+1)", "note": "The O is on or near a site of its own, 2.0 Å from the nearest part of the defect, and has 1 Ta at 1.97 Å and 2 Ti at 2.00 Å.", "r²SCAN": 0.25, "HSE06": 0.26, "PBEsol": 0.23}, {"member": "Tc_Ti(+3)", "note": "The O is on or near a site of its own, 1.8 Å from the nearest part of the defect, and has 1 Tc at 1.80 Å and 2 Ti at 2.14 Å.", "r²SCAN": 0.76, "HSE06": 0.88, "PBEsol": 0.67}, {"member": "V_Ti(+1)", "note": "The O is on or near a site of its own, 1.8 Å from the nearest part of the defect, and has 1 V at 1.76 Å and 2 Ti at 2.08 to 2.13 Å.", "r²SCAN": 0.35, "HSE06": 0.41, "PBEsol": 0.32}, {"member": "W_Ti(+2)", "note": "The O is on or near a site of its own, 1.9 Å from the nearest part of the defect, and has 1 W at 1.91 Å and 2 Ti at 2.05 to 2.06 Å.", "r²SCAN": 0.48, "HSE06": 0.52, "PBEsol": 0.43}, {"member": "Y_Ti(-1)", "note": "The O is on or near a site of its own, 2.2 Å from the nearest part of the defect, and has 2 Ti at 1.89 to 1.90 Å and 1 Y at 2.19 Å.", "r²SCAN": -0.19, "HSE06": -0.22, "PBEsol": -0.16}, {"member": "Zn_Ti(-2)", "note": "The O is on or near a site of its own, 2.1 Å from the nearest part of the defect, and has 2 Ti at 1.87 to 1.88 Å and 1 Zn at 2.07 Å.", "r²SCAN": -0.17, "HSE06": -0.25, "PBEsol": -0.13}, {"member": "Zn_Ti(0)", "note": "The O is on or near a site of its own, 2.9 Å from the nearest part of the defect, and has 1 O at 1.48 Å and 2 Ti at 1.98 to 2.13 Å.", "r²SCAN": 2.3, "HSE06": 2.43, "PBEsol": 2.19}, {"member": "Zr_Ti(0)", "note": "The O is on or near a site of its own, 2.1 Å from the nearest part of the defect, and has 2 Ti at 1.93 to 1.95 Å and 1 Zr at 2.07 Å.", "r²SCAN": 0.01, "HSE06": 0.0, "PBEsol": 0.02}], "agreement": {"margin": 0.1, "all methods": {"on_each_member's_sign": {"agree": 20, "disagree": 0, "too_close_to_tell": 8}, "on_each_pair's_order": {"agree": 282, "disagree": 1, "too_close_to_tell": 95}}, "HSE06 against r²SCAN": {"on_each_member's_sign": {"agree": 20, "disagree": 0, "too_close_to_tell": 8}, "on_each_pair's_order": {"agree": 297, "disagree": 0, "too_close_to_tell": 81}, "mean_difference": -0.0075, "mean_absolute_difference_as_percent_of_the_mean_size": 20.7, "mean_absolute_difference_in_changes_between_members_as_percent_of_their_mean_size": 21.4}, "PBEsol against r²SCAN": {"on_each_member's_sign": {"agree": 21, "disagree": 0, "too_close_to_tell": 6}, "on_each_pair's_order": {"agree": 280, "disagree": 0, "too_close_to_tell": 71}, "mean_difference": 0.0148, "mean_absolute_difference_as_percent_of_the_mean_size": 15.0, "mean_absolute_difference_in_changes_between_members_as_percent_of_their_mean_size": 14.7}}}, {"quantity": "the Ti 2p shift of the defect's own Ti, or else of the one whose bonds it changes most, or if our count of bonds finds none, of the one within 5.5 Å that has the largest initial-state shift, against its own site in the perfect crystal (or, if it's on none, the mean of the sites), in eV", "methods_and_checks": ["Each is a ΔSCF shift in VASP, with a whole core hole, on r²SCAN's structure in a cell of 144 sites, and is positive for a higher binding energy. A small v is a vacancy. This method missed its lab check: r²SCAN's shifts of hosts' atoms were a mean 56% off those measured for the same bonds at surfaces, at interfaces and in films, mostly too large at charged defects and too small at neutral ones, and its shifts of guests were 89% off. That of Si–H in silicon had the wrong sign, and no metal's line was checked."], "members": [{"member": "Ag_Ti(-3)", "note": "The Ti is on or near a site of its own, 2.9 Å from the nearest part of the defect, and has 6 O at 1.85 to 2.02 Å. It was chosen for its initial-state shift. With the hole the lowest empty level lies only 0.16 eV in r²SCAN and 0.12 eV in PBEsol above the highest filled one, at this k-point. So some charge may have fallen towards that hole, or another final state may lie close by, and this shift is less sure.", "r²SCAN": -0.58, "HSE06": -0.68, "PBEsol": -0.48}, {"member": "Al_Ti(-1)", "note": "The Ti is on or near a site of its own, 3.5 Å from the nearest part of the defect, and has 6 O at 1.92 to 2.06 Å. It was chosen for its initial-state shift.", "r²SCAN": -0.02, "HSE06": -0.05, "PBEsol": -0.01}, {"member": "Au_Ti(-3)", "note": "The Ti is on or near a site of its own, 3.6 Å from the nearest part of the defect, and has 6 O at 1.82 to 2.01 Å. It was chosen for its initial-state shift. With the hole the lowest empty level lies only 0.07 eV in r²SCAN and 0.07 eV in PBEsol above the highest filled one, at this k-point, and the far atoms feel only part of the charge that they do of a hole in the perfect crystal (52% in r²SCAN and 54% in PBEsol). So some charge may have fallen towards that hole, or another final state may lie close by, and this shift is less sure.", "r²SCAN": -0.92, "PBEsol": -0.75}, {"member": "Cr_Ti(+2)", "note": "The Ti is on or near a site of its own, 3.6 Å from the nearest part of the defect, and has 6 O at 1.84 to 2.22 Å. It was chosen for its initial-state shift.", "r²SCAN": -0.13, "HSE06": -0.16, "PBEsol": -0.13}, {"member": "Cu_Ti(-3)", "note": "The Ti is on or near a site of its own, 3.5 Å from the nearest part of the defect, and has 6 O at 1.84 to 2.05 Å. It was chosen for its initial-state shift. With the hole the lowest empty level lies only 0.05 eV in r²SCAN and 0.04 eV in PBEsol above the highest filled one, at this k-point, and the far atoms feel only part of the charge that they do of a hole in the perfect crystal (65% in PBEsol). So some charge may have fallen towards that hole, or another final state may lie close by, and this shift is less sure.", "r²SCAN": -0.77, "PBEsol": -0.61}, {"member": "Ga_Ti(-1)", "note": "The Ti is on or near a site of its own, 3.5 Å from the nearest part of the defect, and has 6 O at 1.90 to 2.05 Å. It was chosen for its initial-state shift.", "r²SCAN": -0.05, "HSE06": -0.08, "PBEsol": -0.04}, {"member": "Hf_Ti(0)", "note": "The Ti is on or near a site of its own, 3.0 Å from the nearest part of the defect, and has 6 O at 1.92 to 2.01 Å. It was chosen for its initial-state shift.", "r²SCAN": -0.07, "HSE06": -0.07, "PBEsol": -0.07}, {"member": "Hg_Ti(-2)", "note": "The Ti is on or near a site of its own, 3.0 Å from the nearest part of the defect, and has 6 O at 1.86 to 2.00 Å. It was chosen for its initial-state shift.", "r²SCAN": -0.38, "HSE06": -0.42, "PBEsol": -0.34}, {"member": "Ir_Ti(-1)", "note": "The Ti is on or near a site of its own, 2.9 Å from the nearest part of the defect, and has 6 O at 1.90 to 2.00 Å. It was chosen for its initial-state shift. With the hole the far atoms feel only part of the charge that they do of a hole in the perfect crystal (56% in r²SCAN and 53% in PBEsol). So some charge may have fallen towards that hole, or another final state may lie close by, and this shift is less sure.", "r²SCAN": -0.51, "HSE06": -0.49, "PBEsol": -0.46}, {"member": "Mg_Ti(-2)", "note": "The Ti is on or near a site of its own, 2.9 Å from the nearest part of the defect, and has 6 O at 1.88 to 2.00 Å. It was chosen for its initial-state shift.", "r²SCAN": -0.16, "HSE06": -0.2, "PBEsol": -0.14}, {"member": "Mo_Ti(+2)", "note": "The Ti is on or near a site of its own, 3.6 Å from the nearest part of the defect, and has 6 O at 1.87 to 2.12 Å. It was chosen for its initial-state shift.", "r²SCAN": -0.07, "HSE06": -0.09, "PBEsol": -0.08}, {"member": "Ni_Ti(0)", "note": "The Ti is on or near a site of its own, 3.5 Å from the nearest part of the defect, and has 6 O at 1.93 to 2.00 Å. It was chosen for its initial-state shift. In the search for starts, the same atoms had a lower state as another defect, so this one is metastable. In the search for starts, another spin was too close to this closed shell to tell which is lower.", "r²SCAN": -0.04, "HSE06": -0.04, "PBEsol": -0.04}, {"member": "Os_Ti(+4)", "note": "The Ti is on or near a site of its own, 3.7 Å from the nearest part of the defect, and has 6 O at 1.87 to 2.13 Å. It was chosen for its initial-state shift.", "r²SCAN": -0.11, "HSE06": -0.12, "PBEsol": -0.11}, {"member": "Pd_Ti(0)", "note": "The Ti is on or near a site of its own, 3.6 Å from the nearest part of the defect, and has 6 O at 1.94 to 1.98 Å. It was chosen for its initial-state shift.", "r²SCAN": -0.05, "HSE06": -0.05, "PBEsol": -0.05}, {"member": "Pt_Ti(-2)", "note": "The Ti is on or near a site of its own, 3.6 Å from the nearest part of the defect, and has 6 O at 1.89 to 2.00 Å. It was chosen for its initial-state shift. In the search for starts, another spin was too close to this closed shell to tell which is lower. With the hole the far atoms feel only part of the charge that they do of a hole in the perfect crystal (1% in r²SCAN and -41% in HSE06). So some charge may have fallen towards that hole, or another final state may lie close by, and this shift is less sure.", "r²SCAN": -1.68, "HSE06": -2.85}, {"member": "Pt_Ti(0)", "note": "The Ti is on or near a site of its own, 3.6 Å from the nearest part of the defect, and has 6 O at 1.93 to 1.98 Å. It was chosen for its initial-state shift.", "r²SCAN": -0.09, "HSE06": -0.09, "PBEsol": -0.09}, {"member": "Re_Ti(+3)", "note": "The Ti is on or near a site of its own, 3.7 Å from the nearest part of the defect, and has 6 O at 1.88 to 2.10 Å. It was chosen for its initial-state shift.", "r²SCAN": -0.07, "HSE06": -0.08, "PBEsol": -0.08}, {"member": "Rh_Ti(-1)", "note": "The Ti is on or near a site of its own, 2.9 Å from the nearest part of the defect, and has 6 O at 1.89 to 2.01 Å. It was chosen for its initial-state shift. With the hole the far atoms feel only part of the charge that they do of a hole in the perfect crystal (69% in PBEsol). So some charge may have fallen towards that hole, or another final state may lie close by, and this shift is less sure.", "r²SCAN": -0.28, "HSE06": -0.25, "PBEsol": -0.26}, {"member": "Sc_Ti(-1)", "note": "The Ti is on or near a site of its own, 3.0 Å from the nearest part of the defect, and has 6 O at 1.90 to 2.00 Å. It was chosen for its initial-state shift.", "r²SCAN": -0.15, "HSE06": -0.16, "PBEsol": -0.13}, {"member": "Ta_Ti(+1)", "note": "The Ti is on or near a site of its own, 4.6 Å from the nearest part of the defect, and has 6 O at 1.94 to 1.99 Å. It was chosen for its initial-state shift.", "r²SCAN": -0.02, "HSE06": -0.02, "PBEsol": -0.02}, {"member": "Tc_Ti(+3)", "note": "The Ti is on or near a site of its own, 3.6 Å from the nearest part of the defect, and has 6 O at 1.83 to 2.14 Å. It was chosen for its initial-state shift.", "r²SCAN": -0.12, "HSE06": -0.14, "PBEsol": -0.12}, {"member": "V_Ti(+1)", "note": "The Ti is on or near a site of its own, 3.5 Å from the nearest part of the defect, and has 6 O at 1.88 to 2.13 Å. It was chosen for its initial-state shift.", "r²SCAN": -0.07, "HSE06": -0.08, "PBEsol": -0.07}, {"member": "W_Ti(+2)", "note": "The Ti is on or near a site of its own, 3.0 Å from the nearest part of the defect, and has 6 O at 1.87 to 2.06 Å. It was chosen for its initial-state shift.", "r²SCAN": 0.08, "HSE06": 0.08, "PBEsol": 0.06}, {"member": "Y_Ti(-1)", "note": "The Ti is on or near a site of its own, 3.0 Å from the nearest part of the defect, and has 6 O at 1.89 to 2.00 Å. It was chosen for its initial-state shift.", "r²SCAN": -0.26, "HSE06": -0.29, "PBEsol": -0.24}, {"member": "Zn_Ti(-2)", "note": "The Ti is on or near a site of its own, 2.9 Å from the nearest part of the defect, and has 6 O at 1.88 to 2.00 Å. It was chosen for its initial-state shift.", "r²SCAN": -0.18, "HSE06": -0.22, "PBEsol": -0.15}, {"member": "Zr_Ti(0)", "note": "The Ti is on or near a site of its own, 3.0 Å from the nearest part of the defect, and has 6 O at 1.92 to 1.99 Å. It was chosen for its initial-state shift.", "r²SCAN": -0.09, "HSE06": -0.1, "PBEsol": -0.09}], "agreement": {"margin": 0.1, "all methods": {"on_each_member's_sign": {"agree": 14, "disagree": 0, "too_close_to_tell": 12}, "on_each_pair's_order": {"agree": 182, "disagree": 0, "too_close_to_tell": 141}}, "PBEsol against r²SCAN": {"on_each_member's_sign": {"agree": 13, "disagree": 0, "too_close_to_tell": 12}, "on_each_pair's_order": {"agree": 163, "disagree": 0, "too_close_to_tell": 137}, "mean_difference": 0.0244, "mean_absolute_difference_as_percent_of_the_mean_size": 13.1, "mean_absolute_difference_in_changes_between_members_as_percent_of_their_mean_size": 18.0}, "HSE06 against r²SCAN": {"on_each_member's_sign": {"agree": 12, "disagree": 0, "too_close_to_tell": 12}, "on_each_pair's_order": {"agree": 147, "disagree": 0, "too_close_to_tell": 129}, "mean_difference": -0.0646, "mean_absolute_difference_as_percent_of_the_mean_size": 31.4, "mean_absolute_difference_in_changes_between_members_as_percent_of_their_mean_size": 43.6}}}]}